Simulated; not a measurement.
{"formula": "K2ZnI2Br2", "space_group": "Ama2", "property": "Bader charges", "method": {"name": "r²SCAN+rVV10, with Bader's analysis of the density", "program": "our DFT code", "known_error": "In our tests on over 100 crystals, our DFT code's and VASP's mean charges of an element differed by 0.01 e in the median, and by about 0.3 e at most, in perchlorates, where our DFT code's match a calculation with all the electrons."}, "notes": ["A Bader charge is not an oxidation state: in a salt it's usually smaller, and in an alloy it also counts how the atoms share the space.", "Our own script averages the atoms' charges, and gives any maximum of the density on a bond between two like atoms of a non-metal or metalloid to those atoms.", "The values leave out spin–orbit coupling.", "The remaining notes are on the crystal's structure and ground state.", "The gap of a halide in r²SCAN+rVV10 is typically 25 to 35% too narrow, by our tests.", "With spin–orbit coupling a gap in r²SCAN+rVV10 is usually too narrow, so it needn't be nearer the real one than the gap without."], "values": {"mean_charges_e": {"K": 0.85, "Zn": 0.91, "I": -0.61, "Br": -0.69}, "mean_basin_volumes_Å3": {"K": 22.6, "Zn": 14.3, "I": 52.4, "Br": 40.0}}, "structure": {"cell": {"a": 11.129, "b": 11.081, "c": 8.082}, "sites": [["K", "4a", 0, 0, 0], ["K", "4b", 0.25, 0.1841, 0.452], ["Zn", "4b", 0.25, 0.2811, 0.9508], ["I", "8c", 0.058, 0.2999, 0.1336], ["Br", "4b", 0.25, 0.0836, 0.8221], ["Br", "4b", 0.25, 0.43, 0.7306]], "relaxed_in": "r²SCAN+rVV10", "starting_structure": "a guess, made by putting other elements into a structure that a learned potential had relaxed, and scaling its cell"}, "ground_state": {"method": "r²SCAN+rVV10", "program": "our DFT code", "energy_above_hull_meV_per_atom": 0, "magnetic_order": "none"}, "run_times": {"this_property": ["Our DFT code, r²SCAN+rVV10 single point with Bader charges (14 atoms, 96 k-points): 18 s on 16 vCPUs (Intel Xeon)."]}}